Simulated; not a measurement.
{"formula": "Sr3Au8Ge3", "space_group": "Pnnm", "property": "pair of antisites", "of": {"defect": "Au and Ge on each other's sites", "charge": 0}, "method": {"name": "r²SCAN supercell, relaxed in a fixed cell", "program": "dft", "known_error": "It wasn't checked against measurement; in our tests larger cells changed it by up to 0.52 eV, and may change it by more where the two atoms aren't neighbours or leave their sites."}, "notes": ["Two nearby atoms of unlike elements, from among Au, Ge and Sr, were exchanged in a supercell of 84 atoms that repeats every 9.3 Å, and all atoms were relaxed in the fixed cell.", "An element's sites are numbered in the order in which the structure lists them.", "The values leave out spin–orbit coupling."], "structure": {"cell": {"a": 9.311, "b": 14.045, "c": 4.592}, "sites": [["Sr", "2a", 0, 0, 0], ["Sr", "4g", 0.0066, 0.2976, 0], ["Au", "4g", 0.1879, 0.5, 0], ["Au", "4g", 0.2753, 0.1279, 0], ["Au", "4g", 0.2889, 0.864, 0], ["Au", "4g", 0.3926, 0.3507, 0], ["Ge", "2d", 0, 0.5, 0.5], ["Ge", "4g", 0.3354, 0.674, 0]], "relaxed_in": "r²SCAN", "starting_structure": "a guess, made by putting other elements into another crystal's structure, and relaxing or resizing it with learned potentials"}, "values": {"energy_to_exchange_two_nearby_atoms_eV": -0.02}, "ground_state": {"method": "r²SCAN", "program": "dft", "energy_above_hull_meV_per_atom": 31, "magnetic_order": "none"}, "notes_on_the_results": {"notes": ["The cheapest pair that stays exchanged is Au3–Ge1 (2.74 Å), whose exchange takes −0.02 eV. Since that is below zero, the crystal is lower with some atoms exchanged than in this order.", "The mean distance to the atoms that were nearest to each site goes from 2.86 to 2.80 Å with Ge on Au3's site (5 Au and 1 Ge, which end at 2.65 to 3.04 Å) and from 2.82 to 2.91 Å with Au on Ge1's site (7 Au and 1 Ge, which end at 2.65 to 2.98 Å).", "A learned potential (PET-OMat) gave DFT its first guesses, and found no other low minimum by pushing the atoms around this pair, leaving aside any in which it goes back. Also relaxed: Au1–Ge1 (2.89 Å), 0.18 eV higher; Au4–Ge1 (5.03 Å), 0.22 eV higher; Au4–Ge1 (4.80 Å), 0.23 eV higher; Au2–Ge1 (2.76 Å), 0.34 eV higher; Au4–Ge2 (2.56 Å), 0.43 eV higher; Au1–Ge2 (2.80 Å), 0.43 eV higher; Au3–Ge2 (2.70 Å), 0.47 eV higher; Au2–Ge2 (2.60 Å), 0.63 eV higher; Au2–Sr2 (3.32 Å), 2.46 eV higher; Au2–Sr2 (5.75 Å), 3.13 eV higher; Au3–Sr2 (3.57 Å), 3.45 eV higher; Au4–Sr1 (6.13 Å), 3.56 eV higher; and 3 more. Part of that comparison is only on the relaxation's coarser k-points. Au2–Sr1 (3.13 Å), Au2–Sr2 (3.46 Å), Ge2–Sr2 (3.23 Å), Au4–Sr1 (3.27 Å) and Au4–Sr2 (3.28 Å) don't count, since on relaxing one of the two atoms goes back to its own site. Further pairs were relaxed only with that potential, which puts Au1–Sr2 (3.31 Å), Au1–Sr2 (3.37 Å), Ge1–Sr2 (3.65 Å) and 7 more higher, though it can misrank them."]}, "run_times": {"this_property": ["The learned potential PET-OMat, relaxations of a supercell with an antisite pair, 2 runs (84 atoms): 71 s (5 defect positions) and 99 s (26 defect positions) on 16 vCPUs.", "r²SCAN relaxation in a fixed cell, 23 runs (84 atoms, 12 k-points): from 2.4 min (6 steps) to 15 min (17 steps) on 16 vCPUs (Intel Xeon), summing to 2.6 h.", "r²SCAN single point, 3 runs: from 37 s (28 atoms, 270 k-points) to 17 min (84 atoms, 90 k-points) on 16 vCPUs, summing to 22 min.", "r²SCAN single point (28 atoms, 36 k-points): 58 s on 4 vCPUs (Intel Xeon).", "Together these used 49 vCPU-hours.", "Its runs, timed or not, include those on the perfect crystal."]}}